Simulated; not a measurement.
{"formula": "Sr10MgRu4O20", "space_group": "I4/m", "property": "phonon spectrum", "method": {"name": "harmonic phonons by finite displacements in r²SCAN", "program": "The DFT code for the forces and phonopy 4.13 for the interpolation, with our own scripts for the force constants and sums", "known_error": "In our tests of r²SCAN on magnetic insulators, mostly with a U, the highest optical frequency at Γ, without any longitudinal shift, was typically 1% from the measured one and at worst 35% (17 crystals), and the entropy, which lacks the spins' part, up to 22% too low (4)."}, "notes": ["The force constants are from frozen waves at 4 distinct wavevectors, on a superlattice that is at least 17 Å across.", "The LO–TO splitting is from Born charges and ε∞ found by perturbation theory with PBEsol+U, on the crystal as relaxed in PBEsol+U, with a U of 3.5 eV on Ru, so the longitudinal modes and the highest frequency are less sure than the rest.", "The optical frequencies at Γ are without the shift of the longitudinal modes.", "The sums over the modes are given whether or not the crystal survives to each temperature, and leave out anharmonicity, thermal expansion and the spins' part.", "But for a few atoms, the crystal's cell is nearly 5 copies of a smaller one.", "The smaller cell's bands and phonon branches are folded into this one's zone, so a gap may be direct, or a state or mode lie at Γ, only by that folding.", "An instability between the calculated wavevectors could be missed, as could a weak one to a uniform strain.", "The Debye temperature is that of a Debye spectrum with the same mean frequency, and can lie far from the usual one, which rests on the sound waves.", "The dispersion's lines are in the reciprocal axes of the conventional cell, and run from Γ up to the wave that doubles the primitive cell. A point with * is interpolated, which is least sure for the lowest branches, and can make a real mode imaginary. At ζ = 0 the longitudinal modes have their shift for that direction. Only the lowest and the highest modes are listed, and … stands for the rest.", "Wavevectors q are in the reciprocal axes of the conventional cell.", "The remaining notes are on the crystal's structure and ground state.", "r²SCAN can choose the wrong magnetic order, or give one to a crystal that really has none."], "caution": "The crystal's structure or ground state is in some doubt; see the notes after the results.", "values": {"has_imaginary_modes": false, "highest_frequency_cm-1": 933, "optical_frequencies_at_gamma_cm-1": [81, 97, 97, 100, 104, 107, 107, 109, 111, 111, 112, 113, 116, 116, 125, 125, 129, 131, 138, 140, 140, 145, 145, 150, 155, 158, 158, 160, 164, 164, 165, 165, 184, 184, 184, 186, 186, 192, 193, 193, 203, 211, 211, 211, 230, 238, 238, 242, 253, 254, 254, 254, 254, 269, 283, 283, 292, 292, 307, 320, 329, 329, 332, 335, 344, 345, 345, 346, 346, 358, 369, 375, 379, 384, 384, 388, 389, 389, 404, 427, 427, 436, 449, 457, 470, 470, 475, 505, 508, 508, 518, 554, 656, 656, 662, 695, 695, 700, 766, 766, 786, 802], "highest_longitudinal_frequency_at_gamma_cm-1": 933, "frequencies_at_zone_boundary_cm-1": {"q = (1/2, 1/2, 0)": [70, 78, 82, 82, 86, 88, 94, 97, 99, 101, 103, 105, 106, 109, 113, 117, 119, 120, 122, 122, 126, 131, 137, 140, 141, 142, 151, 153, 154, 159, 162, 164, 165, 167, 170, 174, 174, 176, 177, 180, 196, 197, 210, 214, 218, 224, 228, 230, 239, 244, 244, 250, 251, 256, 257, 272, 285, 289, 290, 295, 305, 310, 310, 316, 321, 328, 331, 334, 346, 348, 349, 353, 354, 363, 368, 378, 389, 390, 396, 401, 405, 409, 414, 428, 434, 447, 452, 469, 470, 471, 515, 523, 529, 540, 540, 632, 660, 706, 708, 710, 712, 728, 781, 783, 811], "q = (1/2, 0, 1/2)": [71, 75, 77, 78, 91, 96, 102, 102, 107, 107, 108, 110, 111, 115, 116, 117, 119, 119, 121, 125, 128, 128, 138, 142, 144, 146, 148, 152, 153, 155, 158, 161, 162, 165, 169, 171, 175, 179, 183, 186, 187, 192, 202, 207, 214, 217, 218, 227, 240, 242, 242, 250, 254, 257, 259, 268, 281, 283, 292, 296, 305, 309, 309, 319, 321, 325, 334, 334, 348, 350, 354, 357, 368, 369, 374, 376, 381, 386, 388, 395, 401, 404, 420, 427, 431, 433, 456, 467, 483, 495, 499, 513, 515, 547, 548, 643, 652, 682, 698, 712, 742, 758, 764, 795, 806], "q = (0, 0, 1)": [73, 73, 90, 91, 91, 96, 99, 99, 101, 106, 106, 109, 115, 118, 118, 118, 121, 121, 121, 126, 127, 127, 130, 133, 141, 141, 144, 157, 164, 165, 166, 166, 167, 171, 171, 176, 184, 184, 185, 190, 191, 200, 207, 207, 208, 208, 212, 221, 221, 233, 249, 249, 249, 249, 264, 264, 267, 283, 287, 287, 295, 306, 323, 323, 328, 331, 343, 345, 348, 348, 354, 354, 364, 366, 366, 368, 377, 377, 381, 381, 406, 407, 428, 428, 439, 454, 468, 476, 477, 477, 500, 500, 528, 584, 597, 656, 656, 662, 696, 696, 700, 766, 766, 786, 804]}, "dispersion_cm-1": {"(ζ, 0, 0)": {"ζ = 0": [0, 0, 0, 81, 97, 97, 100, 104, 107, 107, 109, 111, 112, 113, 114, 116, 116, 125, 127, 129, "…", 746, 766, 786, 802, 933], "ζ = 1/2*": [65, 69, 83, 91, 95, 97, 97, 101, 103, 106, 107, 108, 108, 110, 113, "…", 742, 758, 764, 796, 805], "ζ = 1": [73, 73, 90, 91, 91, 96, 99, 99, 101, 106, 106, 109, 115, 118, 118, 118, 121, 121, 121, 126, 127, 127, "…", 696, 696, 700, 766, 766, 786, 804]}, "(ζ, ζ, 0)": {"ζ = 0": [0, 0, 0, 81, 97, 97, 100, 104, 107, 107, 109, 111, 112, 113, 114, 116, 116, 125, 127, 129, "…", 746, 766, 786, 802, 933], "ζ = 1/4*": [45, 49, 81, 82, 94, 96, 97, 101, 103, 105, 106, 109, 111, 113, 115, "…", 736, 760, 779, 806, 850], "ζ = 1/2": [70, 78, 81, 82, 86, 88, 94, 97, 99, 101, 103, 105, 106, 109, 113, "…", 712, 728, 781, 783, 811]}, "(0, 0, ζ)": {"ζ = 0": [0, 0, 0, 81, 97, 97, 100, 104, 107, 107, 109, 111, 111, 112, 113, 116, 116, 125, 125, 129, 131, 138, "…", 695, 695, 700, 766, 766, 786, 802], "ζ = 1/2*": [43, 43, 78, 86, 98, 98, 100, 103, 103, 103, 107, 107, 107, 114, 115, 115, 116, 122, 122, 122, 124, "…", 696, 696, 701, 766, 766, 786, 803], "ζ = 1": [73, 73, 90, 91, 91, 96, 99, 99, 101, 106, 106, 109, 115, 118, 118, 118, 121, 121, 121, 126, 127, 127, "…", 696, 696, 700, 766, 766, 786, 804]}}, "density_of_states": {"bin_width_cm-1": 50, "percent_of_modes": [0, 7, 19, 15, 9, 8, 9, 10, 5, 4, 4, 1, 1, 3, 2, 2, 1, 0, 0]}, "mean_frequency_cm-1": 298, "mean_frequency_by_element_cm-1": {"Sr": 136, "Mg": 359, "Ru": 270, "O": 383}, "debye_temperature_of_the_mean_frequency_K": 572, "widest_gap_cm-1": 18, "branch_groups": [{"branches": 95, "range_cm-1": [0, 614], "kinetic_energy_percent": {"O": 53, "Sr": 32, "Ru": 12}}, {"branches": 10, "range_cm-1": [632, 933], "kinetic_energy_percent": {"O": 94}}], "zero_point_energy_meV_per_atom": 55.5, "vibrational_free_energy_meV_per_atom": {"50 K": 55, "100 K": 53, "200 K": 42, "298 K": 22, "600 K": -78, "1000 K": -266}, "vibrational_entropy_J_per_K_mol_atoms": {"50 K": 1.5, "100 K": 6.2, "200 K": 15.7, "298 K": 23.3, "600 K": 38.9, "1000 K": 51.2}, "isochoric_heat_capacity_J_per_K_mol_atoms": {"50 K": 3.8, "100 K": 10.1, "200 K": 17.3, "298 K": 20.5, "600 K": 23.6, "1000 K": 24.4}, "isochoric_specific_heat_at_298_K_J_per_g_K": 0.441, "mean_on_site_force_constant_N_per_m": {"Sr": 108, "Mg": 198, "Ru": 562, "O": 170}, "rms_displacement_along_one_axis_at_298_K_Å": {"Sr": 0.08, "Mg": 0.068, "Ru": 0.054, "O": 0.091}, "rms_displacement_along_one_axis_at_0_K_Å": {"Sr": 0.04, "Mg": 0.047, "Ru": 0.029, "O": 0.06}, "rms_displacement_by_axis_at_298_K_Å": {"Sr": {"c": 0.068, "perpendicular to c": 0.085}, "Mg": {"c": 0.078, "perpendicular to c": 0.062}, "Ru": {"c": 0.058, "perpendicular to c": 0.051}, "O": {"c": 0.087, "perpendicular to c": 0.092}}}, "structure": {"cell": {"a": 8.677, "c": 12.734}, "sites": [["Sr", "4e", 0, 0, 0.3535], ["Sr", "16i", 0.0971, 0.2926, 0.1468], ["Mg", "2a", 0, 0, 0], ["Ru", "8h", 0.199, 0.6006, 0], ["O", "4c", 0, 0.5, 0], ["O", "4e", 0, 0, 0.1662], ["O", "8h", 0.1009, 0.7923, 0], ["O", "8h", 0.2988, 0.3991, 0], ["O", "16i", 0.1016, 0.2988, 0.3399]], "relaxed_in": "r²SCAN", "starting_structure": "a guess, made by putting other elements into another crystal's structure, and relaxing or resizing it with learned potentials"}, "ground_state": {"method": "r²SCAN", "program": "dft", "energy_above_hull_meV_per_atom": 0, "magnetic_order": "antiferromagnetic"}, "notes_on_the_results": {"notes": ["The zone's boundary is listed only where a wave doubles the cell. The softest mode there has 85% of its kinetic energy on O and 13% on Sr, and moves the atoms mostly perpendicular to c. O moves furthest.", "The forces are those of its calculated antiferromagnetic order at 0 K.", "The remaining notes are on the crystal's structure and ground state.", "Against the structure on which the magnetic orders were first compared, the lowest one's relaxation strains the crystal by up to 1.1%.", "Without a U, the gap in r²SCAN of a compound with moments on an open d shell can be several times too narrow.", "The ground state leaves out spin–orbit coupling, which is strong on Ru, and can change or remove the moments, and with them the order and any gap."]}, "run_times": {"this_property": ["r²SCAN single point, 137 runs (spin-polarised): from 68 s (35 atoms, 128 k-points) to 14 min (70 atoms, 64 k-points) on 16 vCPUs, summing to 11 h.", "PBEsol+U single point, 8 runs (35 atoms, spin-polarised): from 7 s (3×3×3 k-mesh) to 97 s (128 k-points) on 16 vCPUs, summing to 4.4 min.", "PBEsol+U search for the lowest filling of the orbitals (35 atoms, 2×2×2 k-mesh, spin-polarised, light settings): 4.1 min on 4 vCPUs (Intel Xeon).", "PBEsol+U relaxation (35 atoms, 4×4×4 k-mesh, spin-polarised, 6 steps): 30 s on 16 vCPUs (AMD EPYC).", "PBEsol+U single point with band energies, 2 runs (35 atoms, 72 k-points, spin-polarised): 47 s (bands at 46 k-points) and 2.1 min (bands at 111 k-points) on 16 vCPUs (Intel Xeon).", "PBEsol+U DFPT permittivity and Born charges with their ground state (35 atoms, 72 k-points, further k-points of its own for the field's response, spin-polarised): 12 min on 16 vCPUs (Intel Xeon).", "phonopy, phonon spectrum and thermal properties from given force constants (35 atoms): 18 s on 4 vCPUs (AMD EPYC).", "phonopy, phonon density of states from given force constants (35 atoms): 9 s on 4 vCPUs (AMD EPYC).", "phonopy, phonon dispersion from given force constants (35 atoms): 3 s on 4 vCPUs (AMD EPYC).", "Together these used 183 vCPU-hours."]}}